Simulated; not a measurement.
{"material": "amorphous Si₅₅Ta₄₅ oxide", "family": "silicate, aluminate and oxynitride glasses", "design": {"Al": 0, "Mg": 0, "Sr": 0, "La": 0, "Y": 0, "Sc": 0, "Ta": 45, "Ti": 0, "nitrogen": 0}, "nominal_atomic_percent": {"Si": 17.05, "Ta": 13.95, "O": 68.99}, "method": "One small cell of this glass, which a learned potential quenched from the melt. r²SCAN in the DFT code relaxed the atoms without spin, in a cell whose volume the potential had set, and HSE06 was run on the result. A gap lies between a cell's highest filled and lowest empty levels at Γ, so tail and defect states count. The formation energy is from the elements' crystals and O₂ and N₂ molecules, with no correction. The quench is many orders of magnitude faster than any real melt's, and the glass has no hydrogen or pores, so a deposited film may be denser or lighter. This composition may crystallise or unmix when it is really melted.", "check_against_measurements": "None of these values has been checked against measurements.", "atoms_in_the_cell": {"O": 58, "Si": 14, "Ta": 12}, "shows_crystalline_order": false, "formation_energy_ev_per_atom": -2.919, "r2scan_gap_ev": 4.078, "hse06_gap_ev": 5.226, "relaxation": {"converged": true, "steps": 15, "energy_change_ev": -0.264, "largest_force_left_ev_per_angstrom": 0.024}, "structure_from_the_learned_potential": {"cubic_cell_side_angstrom": 11.003, "positions_angstrom": {"O": [[2.21, 0.335, 1.213], [0.734, 8.239, 9.492], [1.688, 10.627, 8.796], [6.127, 4.075, 3.575], [1.679, 2.215, 5.599], [10.705, 3.94, 5.477], [4.674, 6.553, 7.569], [2.927, 8.533, 7.643], [2.825, 3.826, 9.134], [7.164, 0.296, 0.515], [1.597, 7.523, 1.12], [5.817, 8.878, 6.621], [6.681, 1.613, 3.006], [6.769, 6.098, 6.053], [10.354, 9.74, 7.979], [4.789, 2.951, 10.698], [5.918, 10.158, 4.214], [2.847, 0.675, 3.858], [10.885, 10.828, 2.333], [5.823, 8.028, 9.735], [4.966, 4.151, 6.583], [4.274, 1.719, 5.92], [3.559, 3.955, 3.337], [5.188, 5.77, 1.113], [0.984, 2.291, 10.35], [3.319, 6.615, 2.778], [8.92, 6.105, 4.735], [0.603, 4.952, 9.781], [6.479, 9.012, 1.619], [8.607, 3.211, 3.864], [9.594, 8.009, 2.452], [4.129, 8.214, 0.848], [2.559, 4.53, 0.804], [8.27, 10.521, 3.026], [8.696, 0.623, 8.664], [4.434, 6.03, 4.953], [10.307, 6.699, 0.231], [7.786, 6.953, 0.675], [6.742, 2.464, 5.588], [4.344, 10.305, 8.462], [4.589, 0.059, 1.988], [2.984, 6.394, 9.999], [5.766, 2.322, 8.132], [7.745, 8.381, 4.961], [0.944, 2.485, 2.145], [7.658, 10.659, 6.234], [10.839, 10.599, 10.561], [6.517, 6.646, 3.422], [10.239, 1.527, 6.405], [7.409, 2.821, 10.075], [9.248, 5.361, 2.206], [9.655, 1.74, 0.588], [5.625, 4.789, 9.367], [2.585, 10.847, 6.359], [10.099, 10.031, 5.198], [0.606, 3.163, 7.854], [2.742, 9.268, 2.796], [0.619, 5.077, 3.288]], "Si": [[1.23, 3.515, 9.298], [7.024, 2.803, 4.011], [0.335, 2.74, 6.338], [5.914, 3.165, 9.532], [2.956, 7.924, 1.906], [5.444, 2.628, 6.561], [3.085, 10.833, 2.487], [2.86, 10.167, 7.798], [7.443, 6.798, 4.752], [0.369, 9.806, 9.254], [2.866, 1.119, 5.408], [6.723, 9.568, 5.458], [5.204, 5.705, 6.322], [9.222, 6.775, 1.408]], "Ta": [[4.907, 5.491, 3.17], [9.834, 9.704, 3.341], [9.401, 10.939, 6.865], [9.796, 4.681, 3.927], [0.511, 1.051, 0.773], [4.812, 8.377, 8.116], [5.96, 7.568, 0.58], [1.922, 4.023, 2.467], [8.313, 1.219, 10.425], [1.064, 6.706, 10.486], [3.929, 4.76, 10.375], [6.414, 10.818, 2.393]]}}, "structure_relaxed_by_dft": {"cubic_cell_side_angstrom": 11.003, "positions_angstrom": {"O": [[2.209, 0.325, 1.236], [0.726, 8.146, 9.485], [1.758, 10.544, 8.824], [6.08, 4.076, 3.644], [1.64, 2.235, 5.485], [10.641, 3.938, 5.564], [4.664, 6.614, 7.533], [2.987, 8.541, 7.574], [2.895, 3.816, 9.25], [7.132, 0.342, 0.483], [1.653, 7.616, 1.058], [5.858, 8.885, 6.591], [6.656, 1.613, 3.039], [6.697, 6.119, 6.01], [10.424, 9.731, 7.973], [4.819, 3.004, 10.802], [5.964, 10.171, 4.19], [2.888, 0.685, 3.855], [10.893, 10.835, 2.312], [5.803, 8.061, 9.761], [4.952, 4.162, 6.653], [4.219, 1.751, 5.962], [3.548, 3.925, 3.088], [5.141, 5.76, 1.071], [1.006, 2.292, 10.334], [3.261, 6.598, 2.805], [8.876, 6.095, 4.778], [0.633, 4.972, 9.615], [6.588, 9.045, 1.581], [8.561, 3.205, 3.932], [9.609, 8.006, 2.447], [4.226, 8.223, 1.013], [2.246, 4.805, 0.725], [8.306, 10.542, 3.037], [8.708, 0.571, 8.673], [4.352, 5.947, 4.941], [10.397, 6.564, 0.334], [7.803, 6.91, 0.686], [6.691, 2.445, 5.635], [4.389, 10.331, 8.362], [4.597, 10.966, 2.01], [3.062, 6.442, 9.969], [5.703, 2.303, 8.19], [7.758, 8.374, 4.926], [0.937, 2.515, 2.054], [7.7, 10.65, 6.229], [10.929, 10.553, 10.548], [6.452, 6.647, 3.405], [10.272, 1.508, 6.463], [7.4, 2.864, 10.048], [9.194, 5.351, 2.283], [9.647, 1.692, 0.533], [5.573, 4.794, 9.347], [2.516, 10.885, 6.358], [10.117, 10.048, 5.191], [0.785, 3.067, 7.839], [2.684, 9.264, 2.848], [0.577, 5.037, 3.358]], "Si": [[1.303, 3.528, 9.29], [6.974, 2.804, 4.061], [0.357, 2.735, 6.34], [5.865, 3.172, 9.575], [2.952, 7.927, 1.951], [5.401, 2.629, 6.618], [3.073, 10.808, 2.511], [2.889, 10.166, 7.75], [7.398, 6.803, 4.725], [0.436, 9.726, 9.258], [2.839, 1.142, 5.399], [6.771, 9.577, 5.434], [5.155, 5.701, 6.316], [9.235, 6.735, 1.432]], "Ta": [[4.838, 5.468, 3.173], [9.858, 9.714, 3.318], [9.456, 10.906, 6.876], [9.745, 4.667, 3.988], [0.529, 1.041, 0.721], [4.851, 8.416, 8.092], [5.995, 7.595, 0.587], [1.843, 4.09, 2.383], [8.282, 1.254, 10.388], [1.121, 6.629, 10.514], [3.988, 4.843, 10.44], [6.427, 10.833, 2.358]]}}, "run_times": ["a learned potential's quench at 7 K/ps in LAMMPS, 4 melts to a run, 4 runs (400 to 403 atoms): 2,784 to 4,342 s each on 4 vCPUs (AMD EPYC).", "a learned potential's quench of 6 small cells in LAMMPS (84 atoms): 162 s on 4 vCPUs (AMD EPYC).", "r²SCAN relaxation, 6 runs (77 to 84 atoms): 29 to 76 s each on 16 vCPUs (AMD EPYC, Intel Xeon).", "r²SCAN single point, 6 runs (77 to 84 atoms): 5 to 13 s each on 16 vCPUs (AMD EPYC).", "HSE06 single point, 6 runs (77 to 84 atoms): 12 to 18 s each on 16 vCPUs (AMD EPYC)."]}